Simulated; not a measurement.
{"series": "Local modes of N_O–Y_Hf(0) across hosts", "what_changes": "the host", "about": "These values are gathered from the members' own records, and the series may have further members that aren't given here. A pair of members is compared in the methods that have both. The methods disagree on it if two put it in opposite orders, each by more than any stated margin, and it's otherwise too close to tell if one is within that margin. Signs are counted likewise. A percentage is null where the mean size is within the margin. Agreement between methods doesn't show that they're right.", "quantities": [{"quantity": "the harmonic wavenumber of the highest local vibrational mode of the defect's light atoms and their neighbours, in cm⁻¹", "methods_and_checks": ["Plane-wave PAW DFT in VASP, by finite displacements, in cells of 64 to 224 sites. Each method relaxes the defect itself, on one fixed lattice. A mode counts as local only outside the host's phonon bands, so a defect with none may still vibrate faster than one whose mode lies in a gap between them. Another method's value is for the mode that is highest in r²SCAN, though it may not be that method's own highest. It's r²SCAN's value times their ratio, which may be from a smaller cell or fewer k-points. A small v is a vacancy. For modes of heavier atoms, r²SCAN passed a check against 45 measured lines in semiconductors, with none in an oxide. It found no mode for one. Its harmonic values of the rest were 2.0% off on average and 9% at worst, and its changes between defects in one host were 8% off, with the right sign in 269 of the 270 that were over 3%. HSE06 was about 2% off, and PBEsol and RPBE 3 to 4% too low."], "members": [{"member": "Hf₀.₅Zr₀.₅O₂ in hafnia's polar orthorhombic form, with Hf and Zr in alternate (001) planes", "note": "In r²SCAN it lies 5% above the host's phonon bands, but so near them that the longest longitudinal optical waves, which the cell lacks, may reach it. The light atom with the largest share is N (57%), which is nearest to O at 1.53 Å and Zr at 2.13 Å.", "r²SCAN": 823.0, "HSE06": 886.0, "PBEsol": 837.0, "RPBE": 806.0}, {"member": "hafnon, HfSiO₄", "note": "In r²SCAN it lies in the gap between the host's phonon bands, from 681 to 877 cm⁻¹. The light atom with the largest share is N (74%), which is nearest to Si at 1.76 Å and Hf at 2.20 Å.", "r²SCAN": 851.0, "HSE06": 836.0, "PBEsol": 862.0, "RPBE": 876.0}, {"member": "polar orthorhombic HfO₂", "note": "In r²SCAN it lies 4% above the host's phonon bands, but so near them that the longest longitudinal optical waves, which the cell lacks, may reach it. The light atom with the largest share is N (58%), which is nearest to O at 1.55 Å and Hf at 2.12 Å.", "r²SCAN": 815.0, "HSE06": 870.0, "PBEsol": 821.0, "RPBE": 798.0}], "agreement": {"margin": 10.0, "all methods": {"on_each_member's_sign": {"agree": 3, "disagree": 0}, "on_each_pair's_order": {"agree": 0, "disagree": 2, "too_close_to_tell": 1}}, "HSE06 against r²SCAN": {"on_each_member's_sign": {"agree": 3, "disagree": 0}, "on_each_pair's_order": {"agree": 0, "disagree": 2, "too_close_to_tell": 1}, "mean_difference": 34.3, "mean_absolute_difference_as_percent_of_the_mean_size": 5.3, "mean_absolute_difference_in_changes_between_members_as_percent_of_their_mean_size": 216.7}, "PBEsol against r²SCAN": {"on_each_member's_sign": {"agree": 3, "disagree": 0}, "on_each_pair's_order": {"agree": 2, "disagree": 0, "too_close_to_tell": 1}, "mean_difference": 10.3, "mean_absolute_difference_as_percent_of_the_mean_size": 1.2, "mean_absolute_difference_in_changes_between_members_as_percent_of_their_mean_size": 22.2}, "RPBE against r²SCAN": {"on_each_member's_sign": {"agree": 3, "disagree": 0}, "on_each_pair's_order": {"agree": 2, "disagree": 0, "too_close_to_tell": 1}, "mean_difference": -3.0, "mean_absolute_difference_as_percent_of_the_mean_size": 2.4, "mean_absolute_difference_in_changes_between_members_as_percent_of_their_mean_size": 116.7}}}]}